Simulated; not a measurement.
{"subject": "Diffusion of Al along the coincidence interface of Cu(111) with β-Si3N4(0001)", "series": ["Solutes and the host's own atoms diffusing along the coincidence interface of Cu(111) with β-Si3N4(0001), in which the moving element changes", "Diffusion of Al along interfaces of Cu (fcc), in which the liner or cap changes"], "method": "Plane-wave PAW r²SCAN, at a cutoff of 510 eV, with no spin–orbit coupling, zero-point energy, tunnelling or entropy. The periodic cell has 116 sites and one defect, 7.6 Å from its images. Its size is fixed, as are the atoms at its second interface, 14.0 Å away through the Cu and 11.9 Å on the other side. The perfect crystal's cell has 108 sites, and meshes that are about as dense. A learned potential proposed the defect's forms and the hops between them, some of several atoms at once, from 4.5 Å into the Cu, where heights are negative, to 1.0 Å beyond the interface. The guest wasn't tried on the sites of the Si3N4 or inside that, where it may lie lower. An optimiser of ours then relaxed on r²SCAN's forces the forms that might be lowest, and the forms and saddles of the lowest routes, aiming at 0.03 eV/Å, on 6 k-points and with a Gaussian smearing of 0.25 eV. Those runs had no spin. It passed by those of the host's hops that the potential, corrected by the case's DFT results, put about 0.3 eV or more under their route's top. Hops in which atoms pass from site to site in a ring round the cell were left out. Each relaxed hop was traced from end to end, in steps that move no atom by more than about 1 Å, so a short one may have no points but its ends and its top. No frequencies were calculated. Each energy is a single point on 42 k-points, with a search for lower electronic states, extrapolated from a smearing of 0.15 eV. There the program solves a few k-points and interpolates to the rest, and the search's trials take a coarser mesh. The other methods are such single points on r²SCAN's deciding structures, on 42 k-points, scaled to their own volume of Cu: PBEsol (480 eV, lengths × 0.9964) and RPBE (480 eV, lengths × 1.0269). Lengths, charges and moments are r²SCAN's. A route is a chain of hops that carries Al on without end, at least partly along the named direction, and its migration barrier is its highest point over that defect's lowest form. A guest and its vacancy or extra atom travel together, within about half the cell's width, so routes on which they part are left out. Each activation energy counts from the lowest state in its own cell, so where the interface binds the mover it can have a higher one than the crystal and still carry more. An activation energy adds the cost of forming that defect from the lowest state of Al in the same cell, with the host's atoms taken from or given to the perfect crystal.", "known_errors": "In random cases without a gap, a second search, twice as hard and on another potential, changed the easiest direction's value by 0.03 eV on average (2% of the mean value), and by over 0.1 eV in 4 of 32, and the other direction's by 0.02 eV on average (1% of the mean value), and by over 0.1 eV in 3 of 32. In tests, mostly of metals' grain boundaries, a new search in a cell of about twice the area changed the easiest direction's value by 0.15 eV on average (8% of the mean value), and by over 0.1 eV in 7 of 12, and the other direction's by 0.13 eV on average (6% of the mean value), and by over 0.1 eV in 3 of 11. One ordered boundary or interface at 0 K isn't a real one, which is more disordered and has many routes.", "lab_check": "This sort missed its lab check, of activation energies along wires' interfaces. Differences between liners or caps were off by 0.39 eV, or 128% of their measured size. Real liners and caps are often amorphous, and ours are crystals.", "clean_interface": {"method": "r²SCAN", "surface_cells_of_wire_and_partner": [9, 1], "angle_between_their_shortest_lattice_vectors_deg": 0.0, "wire_strain_percent": 0, "partner_principal_strains_percent": [-0.3, -0.3], "wire_thickness_A": 14.0, "partner_thickness_A": 11.8, "wire_atoms_in_a_full_layer": 9, "wire_atoms_added_at_the_interface": -3, "wires_outer_layers": [{"atoms": 6, "spacing_from_the_partners_first_layer_A": 1.36}], "pairs_across_the_interface": {"Cu-N": {"shortest_A": 2.0, "within_2.44_A": {"pairs_per_nm2": 12.0, "mean_A": 2.01}}, "Cu-Si": {"shortest_A": 2.43, "within_2.92_A": {"pairs_per_nm2": 12.0, "mean_A": 2.51}}}, "work_of_parting_one_layer_within_the_wire_J_m2": 2.68, "found_by": "learned potentials' searches over translations and the number of the wire's atoms, with the lowest forms relaxed in r²SCAN. The orientation and termination were chosen, and the interface was kept sharp."}, "doubts": ["Some of these results are doubtful; see the notes after them."], "in_the_perfect_crystal": [{"defect": "Al on a site", "searched": {"PET-MAD": {"starts": 5, "forms": 1}, "r²SCAN": {"forms": 1}}, "forms": [{"form": "A", "Al": {"neighbours_A": {"Cu": [2.54, 2.54, 2.54, 2.54, 2.54, 2.54, 2.54, 2.55, 2.55, 2.55, 2.55, 2.55]}, "next_atom_beyond_those_A": 3.58, "Voronoi_volume_A3": 11.7, "from_the_nearest_Cu_site_A": 0.0, "Bader_charge_e": 1.75}, "over_the_lowest_form_eV": {"r²SCAN": 0.0}}], "lowest_form_over_the_lowest_state_of_Al_here_eV": {"r²SCAN": 0.0, "PBEsol": 0.0, "RPBE": 0.0}}, {"defect": "Al in place of Cu, with one Cu vacancy", "searched": {"PET-MAD": {"starts": 20, "forms": 8, "paths": 22}, "r²SCAN": {"forms": 8, "paths": 2, "further_tops_looked_at": 5}}, "forms": [{"form": "A", "Al": {"neighbours_A": {"Cu": [2.51, 2.51, 2.51, 2.51, 2.53, 2.53, 2.57, 2.57, 2.57, 2.57, 2.6]}, "next_atom_beyond_those_A": 3.5, "Voronoi_volume_A3": 12.6, "from_the_nearest_Cu_site_A": 0.07, "Bader_charge_e": 1.7}, "emptiest_Cu_site_before_it_was_emptied": {"neighbours_A": {"Cu": [2.53, 2.53, 2.53, 2.53, 2.53, 2.53, 2.53, 2.53, 2.53, 2.53, 2.53, 2.53]}, "next_atom_beyond_those_A": 3.58, "Voronoi_volume_A3": 11.4}, "nearest_atom_to_that_site_now_A": 2.46, "Al_to_that_A": 2.46, "over_the_lowest_form_eV": {"r²SCAN": 0.0}}, {"form": "B", "Al": {"neighbours_A": {"Cu": [2.54, 2.54, 2.54, 2.54, 2.54, 2.54, 2.54, 2.54, 2.55, 2.55, 2.55, 2.55]}, "next_atom_beyond_those_A": 3.58, "Voronoi_volume_A3": 11.6, "from_the_nearest_Cu_site_A": 0.02, "Bader_charge_e": 1.77}, "emptiest_Cu_site_before_it_was_emptied": {"neighbours_A": {"Cu": [2.53, 2.53, 2.53, 2.53, 2.53, 2.53, 2.53, 2.53, 2.53, 2.53, 2.53, 2.53]}, "next_atom_beyond_those_A": 3.58, "Voronoi_volume_A3": 11.4}, "nearest_atom_to_that_site_now_A": 2.49, "Al_to_that_A": 3.56, "over_the_lowest_form_eV": {"r²SCAN": 0.02}}], "lowest_form_over_the_lowest_state_of_Al_here_eV": {"r²SCAN": 1.13, "PBEsol": 1.2, "RPBE": 0.99}, "main_hops": [{"hop": 1, "between_forms": ["A", "A"], "atoms_that_move_A": [["Al", 2.38]], "Al_at_the_top": {"neighbours_A": {"Cu": [2.35, 2.35, 2.35, 2.35, 2.73, 2.73, 2.73, 2.73]}, "next_atom_beyond_those_A": 3.31, "Voronoi_volume_A3": 14.5, "Bader_charge_e": 1.72}, "top_over_its_two_ends_eV": {"r²SCAN": [0.68, 0.68]}, "top_over_the_lowest_form_eV": {"r²SCAN": 0.68}}, {"hop": 2, "between_forms": ["A", "B"], "atoms_that_move_A": [["Cu", 2.46]], "Cu_at_the_top": {"neighbours_A": {"Cu": [2.33, 2.34, 2.35, 2.35, 2.7, 2.72, 2.74], "Al": [2.7]}, "next_atom_beyond_those_A": 3.29, "Voronoi_volume_A3": 14.4, "Bader_charge_e": 0.02}, "top_over_its_two_ends_eV": {"r²SCAN": [0.76, 0.74]}, "top_over_the_lowest_form_eV": {"r²SCAN": 0.76}}], "lowest_route_in_any_direction": {"hops_in_a_repeat": 7, "repeat_A": 2.53, "highest_hop": 2, "migration_barrier_eV": {"r²SCAN": 0.76, "PBEsol": 0.78, "RPBE": 0.65}}}, {"defect": "Al as an interstitial, or on a site beside an interstitial Cu atom", "not_calculated": "The learned potential put this defect's forms, and any routes that it found, over 1 eV above another's."}], "at_the_interface": [{"defect": "Al on a site", "searched": {"PET-MAD": {"starts": 21, "forms": 5}, "r²SCAN": {"forms": 4}}, "forms": [{"form": "A", "Al": {"height_A": -0.71, "neighbours_A": {"N": [1.9]}, "next_atom_beyond_those_A": 2.47, "Voronoi_volume_A3": 12.2, "from_the_nearest_Cu_site_A": 0.13, "Bader_charge_e": 1.98}, "over_the_lowest_form_eV": {"r²SCAN": 0.0}}], "lowest_form_over_the_lowest_state_of_Al_here_eV": {"r²SCAN": 0.0, "PBEsol": 0.0, "RPBE": 0.0}}, {"defect": "Al in place of Cu, with one Cu vacancy", "searched": {"PET-MAD": {"starts": 102, "forms": 70, "paths": 190}, "r²SCAN": {"forms": 14, "paths": 12, "further_tops_looked_at": 8}}, "forms": [{"form": "A", "Al": {"height_A": -0.73, "neighbours_A": {"N": [1.83]}, "next_atom_beyond_those_A": 2.43, "Voronoi_volume_A3": 13.0, "from_the_nearest_Cu_site_A": 0.3, "Bader_charge_e": 2.0}, "emptiest_Cu_site_before_it_was_emptied": {"height_A": -0.68, "neighbours_A": {"N": [2.01]}, "next_atom_beyond_those_A": 2.46, "Voronoi_volume_A3": 12.8}, "nearest_atom_to_that_site_now_A": 2.12, "Al_to_that_A": 2.32, "over_the_lowest_form_eV": {"r²SCAN": 0.0}}, {"form": "B", "Al": {"height_A": -2.73, "neighbours_A": {"Cu": [2.5, 2.5, 2.51, 2.51, 2.53, 2.53, 2.55, 2.56, 2.58]}, "next_atom_beyond_those_A": 3.46, "Voronoi_volume_A3": 14.7, "from_the_nearest_Cu_site_A": 0.06, "Bader_charge_e": 1.52}, "emptiest_Cu_site_before_it_was_emptied": {"height_A": -2.75, "neighbours_A": {"Cu": [2.49, 2.49, 2.51, 2.51, 2.51, 2.51, 2.51, 2.51, 2.52, 2.56]}, "next_atom_beyond_those_A": 3.47, "Voronoi_volume_A3": 13.0}, "nearest_atom_to_that_site_now_A": 2.44, "Al_to_that_A": 2.47, "over_the_lowest_form_eV": {"r²SCAN": 0.59}}, {"form": "C", "Al": {"height_A": -2.74, "neighbours_A": {"Cu": [2.49, 2.5, 2.51, 2.51, 2.52, 2.53, 2.54, 2.55, 2.61]}, "next_atom_beyond_those_A": 3.42, "Voronoi_volume_A3": 14.8, "from_the_nearest_Cu_site_A": 0.06, "Bader_charge_e": 1.52}, "emptiest_Cu_site_before_it_was_emptied": {"height_A": -2.75, "neighbours_A": {"Cu": [2.49, 2.49, 2.51, 2.51, 2.51, 2.51, 2.51, 2.51, 2.52, 2.56]}, "next_atom_beyond_those_A": 3.47, "Voronoi_volume_A3": 13.0}, "nearest_atom_to_that_site_now_A": 2.44, "Al_to_that_A": 2.47, "over_the_lowest_form_eV": {"r²SCAN": 0.61}}], "main_hops": [{"hop": 1, "between_forms": ["one that isn't listed", "one that isn't listed"], "atoms_that_move_A": [["Cu", 2.82]], "Cu_at_the_top": {"height_A": -0.56, "neighbours_A": {"N": [2.23, 2.68, 2.78], "Cu": [2.39, 2.42, 2.67, 2.77], "Al": [2.41]}, "next_atom_beyond_those_A": 2.91, "Voronoi_volume_A3": 14.7, "Bader_charge_e": 0.1}, "top_over_the_lowest_form_eV": {"r²SCAN": 1.2}}, {"hop": 2, "between_forms": ["B", "C"], "atoms_that_move_A": [["Al", 2.43]], "Al_at_the_top": {"height_A": -2.59, "neighbours_A": {"Cu": [2.34, 2.43, 2.44]}, "next_atom_beyond_those_A": 2.74, "Voronoi_volume_A3": 16.9, "Bader_charge_e": 1.34}, "top_over_its_two_ends_eV": {"r²SCAN": [0.64, 0.62]}, "top_over_the_lowest_form_eV": {"r²SCAN": 1.23}}, {"hop": 3, "between_forms": ["one that isn't listed", "one that isn't listed"], "atoms_that_move_A": [["Cu", 2.47]], "Cu_at_the_top": {"height_A": -2.53, "neighbours_A": {"Cu": [2.35, 2.4, 2.44]}, "next_atom_beyond_those_A": 2.78, "Voronoi_volume_A3": 16.8, "Bader_charge_e": 0.12}, "top_over_the_lowest_form_eV": {"r²SCAN": 1.25}}, {"hop": 4, "between_forms": ["B", "C"], "atoms_that_move_A": [["Cu", 2.51]], "Cu_at_the_top": {"height_A": -2.54, "neighbours_A": {"Cu": [2.33, 2.41], "Al": [2.47]}, "next_atom_beyond_those_A": 2.78, "Voronoi_volume_A3": 16.8, "Bader_charge_e": -0.12}, "top_over_its_two_ends_eV": {"r²SCAN": [0.68, 0.66]}, "top_over_the_lowest_form_eV": {"r²SCAN": 1.27}}], "lowest_route_along_[-101]": {"hops_in_a_repeat": 26, "repeat_A": {"[-101]": 3.79, "[1-21]": 6.57}, "highest_hop": 4, "migration_barrier_eV": {"r²SCAN": 1.27, "PBEsol": 1.09, "RPBE": 1.27}}, "lowest_route_along_[1-21]": {"hops_in_a_repeat": 26, "repeat_A": {"[-101]": 3.79, "[1-21]": 6.57}, "highest_hop": 4, "migration_barrier_eV": {"r²SCAN": 1.27, "PBEsol": 1.09, "RPBE": 1.27}}}, {"defect": "Al as an interstitial, or on a site beside an interstitial Cu atom", "searched": {"PET-MAD": {"starts": 181, "forms": 30, "paths": 667}, "r²SCAN": {"forms": 7, "paths": 7, "further_tops_looked_at": 19}}, "forms": [{"form": "A", "Al": {"height_A": -0.7, "neighbours_A": {"N": [1.9]}, "next_atom_beyond_those_A": 2.47, "Voronoi_volume_A3": 12.3, "from_the_nearest_Cu_site_A": 0.15, "Bader_charge_e": 1.95}, "Cu_atom_farthest_off_a_site": {"height_A": -1.19, "neighbours_A": {"N": [1.95], "Cu": [2.3, 2.32, 2.36], "Si": [2.58]}, "next_atom_beyond_those_A": 2.66, "Voronoi_volume_A3": 12.6, "from_the_nearest_Cu_site_A": 2.09}, "Al_to_that_A": 3.82, "host_atoms_well_off_their_sites": 1, "over_the_lowest_form_eV": {"r²SCAN": 0.0}}, {"form": "B", "Al": {"height_A": -0.7, "neighbours_A": {"N": [1.9]}, "next_atom_beyond_those_A": 2.46, "Voronoi_volume_A3": 12.3, "from_the_nearest_Cu_site_A": 0.16, "Bader_charge_e": 1.96}, "Cu_atom_farthest_off_a_site": {"height_A": -1.2, "neighbours_A": {"N": [1.99], "Cu": [2.25, 2.3, 2.54, 2.55], "Si": [2.34]}, "next_atom_beyond_those_A": 2.66, "Voronoi_volume_A3": 12.5, "from_the_nearest_Cu_site_A": 1.91}, "Al_to_that_A": 3.47, "host_atoms_well_off_their_sites": 1, "over_the_lowest_form_eV": {"r²SCAN": 0.0}}, {"form": "C", "Al": {"height_A": -0.76, "neighbours_A": {"N": [1.94]}, "next_atom_beyond_those_A": 2.47, "Voronoi_volume_A3": 13.1, "from_the_nearest_Cu_site_A": 0.18, "Bader_charge_e": 1.86}, "Cu_atom_farthest_off_a_site": {"height_A": -1.18, "neighbours_A": {"N": [1.95], "Cu": [2.31, 2.32, 2.35], "Si": [2.58, 2.6]}, "next_atom_beyond_those_A": 2.69, "Voronoi_volume_A3": 12.7, "from_the_nearest_Cu_site_A": 2.07}, "Al_to_that_A": 2.9, "host_atoms_well_off_their_sites": 1, "over_the_lowest_form_eV": {"r²SCAN": 0.12}}], "main_hops": [{"hop": 1, "between_forms": ["one that isn't listed", "A"], "atoms_that_move_A": [["Al", 2.56], ["Cu", 2.33], ["Cu", 2.11], ["Cu", 1.22]], "Al_at_the_top": {"height_A": -0.66, "neighbours_A": {"N": [1.93]}, "next_atom_beyond_those_A": 2.36, "Voronoi_volume_A3": 13.8, "Bader_charge_e": 1.9}, "top_over_the_lowest_form_eV": {"r²SCAN": 2.02}}, {"hop": 2, "between_forms": ["C", "B"], "atoms_that_move_A": [["Al", 2.6], ["Cu", 2.32]], "Al_at_the_top": {"height_A": -0.57, "neighbours_A": {"N": [1.86]}, "next_atom_beyond_those_A": 2.29, "Voronoi_volume_A3": 14.8, "Bader_charge_e": 1.96}, "top_over_its_two_ends_eV": {"r²SCAN": [1.91, 2.03]}, "top_over_the_lowest_form_eV": {"r²SCAN": 2.04}}], "lowest_route_along_[-101]": {"hops_in_a_repeat": 7, "repeat_A": {"[-101]": 3.79, "[1-21]": 6.57}, "highest_hop": 2, "migration_barrier_eV": {"r²SCAN": 2.04, "PBEsol": 2.33, "RPBE": 1.59}}, "lowest_route_along_[1-21]": {"hops_in_a_repeat": 7, "repeat_A": {"[-101]": 3.79, "[1-21]": 6.57}, "highest_hop": 2, "migration_barrier_eV": {"r²SCAN": 2.04, "PBEsol": 2.33, "RPBE": 1.59}}}], "result": {"in the perfect crystal": {"carried_in_r²SCAN_by": "Al in place of Cu, with one Cu vacancy", "activation_energy_eV": {"r²SCAN": 1.88, "PBEsol": 1.98, "RPBE": 1.64}}, "along [-101]": {"carried_in_r²SCAN_by": "Al in place of Cu, with one Cu vacancy", "activation_energy_eV": {"r²SCAN": 1.83, "PBEsol": 1.74, "RPBE": 1.72}}, "along [1-21]": {"carried_in_r²SCAN_by": "Al in place of Cu, with one Cu vacancy", "activation_energy_eV": {"r²SCAN": 1.83, "PBEsol": 1.74, "RPBE": 1.72}}, "segregation_energy_eV_negative_if_bound": {"r²SCAN": -0.28, "PBEsol": -0.22, "RPBE": -0.34}, "easiest_top_over_the_lowest_state_in_the_perfect_crystal_eV": {"r²SCAN": 1.55, "PBEsol": 1.52, "RPBE": 1.38}, "easiest_direction_less_the_perfect_crystal_eV": {"r²SCAN": -0.06, "PBEsol": -0.24, "RPBE": 0.09}, "agreement": "The methods disagree on the sign. In r²SCAN and PBEsol the activation energy is lower along the interface. In RPBE the activation energy is higher along the interface. They span 0.33 eV, or 137% of the largest.", "with_the_segregation_energy_counted": {"about": "That difference plus the segregation energy is the change in the activation energy of the flux of Al, while it's dilute and in equilibrium with the perfect crystal. A strongly bound one soon fills its sites, and then gains less.", "easiest_direction_less_the_perfect_crystal_eV": {"r²SCAN": -0.33, "PBEsol": -0.46, "RPBE": -0.26}, "agreement": "The methods agree on the sign. In r²SCAN, PBEsol and RPBE that flux has a lower activation energy along the interface. They span 0.20 eV, or 43% of the largest."}, "log10_rates": {"about": "The common logarithm of (kT/h) exp(−E/kT), per second, with that activation energy as E. The prefactor is assumed, and entropies and correlation are left out, so it may be off by a few powers of ten.", "at_100_C": {"easiest direction": {"r²SCAN": -11.8, "PBEsol": -10.6, "RPBE": -10.3, "spread": 1.5}, "perfect crystal": {"r²SCAN": -12.5, "PBEsol": -13.9, "RPBE": -9.3, "spread": 4.6}}, "at_400_C": {"easiest direction": {"r²SCAN": -0.6, "PBEsol": 0.1, "RPBE": 0.3, "spread": 0.9}, "perfect crystal": {"r²SCAN": -0.9, "PBEsol": -1.7, "RPBE": 0.9, "spread": 2.6}}}}, "structures": {"of": "Al in place of Cu, with one Cu vacancy, at the interface, relaxed in r²SCAN", "cell_A": [[7.5849, 0.0, 0.0], [-3.7924, 6.5687, 0.0], [0.0, 0.0, 25.8632]], "interface_at_z_A": 12.93, "symbols": "Si Si Si N N N N Si Si Si N N N N Cu Cu Cu Cu Cu Cu Cu Cu Cu Si Si Si N N N N Si Si Si N N N N Si Si Si N N N N Si Si Si N N N N Si Si Si N N N N Si Si Si N N N N Cu Cu Cu Cu Cu Cu Cu Cu Cu Cu Cu Cu Cu Cu Cu Cu Cu Cu Cu Cu Cu Cu Cu Cu Cu Cu Cu Cu Cu Cu Cu Cu Cu Cu Cu Cu Cu Cu Cu Cu Cu Cu Cu Cu Cu Cu Cu Cu Cu Al", "lowest_form_A": [[0.22, 2.67, 22.4], [1.38, 5.42, 22.4], [-1.58, 5.06, 22.4], [0.01, 4.39, 22.44], [6.22, 1.98, 22.35], [2.78, 4.4, 22.35], [2.4, 0.21, 22.35], [3.6, 3.95, 23.8], [2.38, 1.15, 23.8], [5.42, 1.49, 23.8], [3.8, 2.2, 23.8], [-2.41, 4.61, 23.84], [1.02, 2.18, 23.84], [1.41, 6.37, 23.84], [2.53, 3.04, 25.83], [1.3, 5.21, 25.47], [3.7, 0.68, 25.83], [5.16, 2.87, 25.83], [3.75, 5.14, 25.85], [6.37, 0.77, 25.85], [0.07, 2.86, 25.47], [-1.35, 5.09, 25.47], [1.28, 0.68, 25.85], [0.29, 2.68, 13.64], [1.33, 5.49, 13.63], [-1.66, 5.08, 13.59], [-0.04, 4.4, 13.47], [6.32, 1.94, 13.69], [2.71, 4.42, 13.62], [2.44, 0.21, 13.66], [3.58, 3.93, 15.05], [2.44, 1.18, 15.08], [5.41, 1.53, 15.08], [3.82, 2.22, 14.98], [-2.42, 4.62, 15.09], [1.07, 2.24, 15.14], [1.38, 6.38, 15.13], [0.21, 2.68, 16.57], [1.39, 5.42, 16.56], [-1.58, 5.09, 16.54], [0.0, 4.4, 16.52], [6.22, 1.97, 16.56], [2.8, 4.41, 16.54], [2.4, 0.24, 16.55], [3.6, 3.92, 17.99], [2.42, 1.17, 18.0], [5.39, 1.52, 18.0], [3.8, 2.2, 17.99], [-2.4, 4.63, 18.0], [1.02, 2.19, 18.02], [1.42, 6.36, 18.02], [0.21, 2.68, 19.48], [1.39, 5.42, 19.47], [-1.58, 5.07, 19.46], [0.01, 4.39, 19.47], [6.21, 1.97, 19.46], [2.8, 4.4, 19.45], [2.39, 0.23, 19.46], [3.6, 3.92, 20.91], [2.41, 1.17, 20.91], [5.38, 1.51, 20.91], [3.8, 2.2, 20.93], [-2.4, 4.62, 20.92], [1.01, 2.19, 20.93], [1.41, 6.36, 20.93], [3.79, 2.19, 1.98], [2.49, 4.41, 1.97], [1.26, 6.56, 1.95], [-1.22, 2.21, 1.97], [-2.51, 4.38, 1.95], [0.0, 0.0, 2.01], [1.26, 2.21, 1.95], [0.0, 4.38, 1.67], [-1.27, 6.52, 1.97], [5.06, 1.46, 4.01], [3.78, 3.66, 4.02], [2.51, 5.84, 4.03], [-0.0, 1.47, 4.03], [-1.25, 3.67, 3.98], [-2.53, 5.83, 4.03], [2.52, 1.46, 4.01], [1.24, 3.66, 3.98], [-0.0, 5.82, 3.99], [-0.02, 2.92, 6.08], [-1.28, 5.11, 6.08], [1.25, 0.73, 6.07], [2.5, 2.92, 6.06], [1.24, 5.1, 6.08], [3.78, 0.72, 6.06], [5.05, 2.93, 6.06], [3.78, 5.11, 6.09], [6.31, 0.73, 6.09], [1.24, 2.18, 8.13], [-0.04, 4.37, 8.15], [2.49, 0.01, 8.14], [3.76, 2.19, 8.1], [2.51, 4.38, 8.13], [5.04, -0.0, 8.12], [6.29, 2.18, 8.16], [-2.55, 4.38, 8.15], [-0.01, 0.0, 8.16], [2.52, 1.49, 10.21], [1.22, 3.66, 10.16], [-0.02, 5.82, 10.14], [4.98, 1.46, 10.18], [3.76, 3.64, 10.19], [2.51, 5.82, 10.23], [-0.03, 1.48, 10.23], [-1.32, 3.64, 10.25], [-2.51, 5.83, 10.24], [2.38, 3.02, 12.22], [4.0, 5.05, 12.22], [1.19, 0.87, 12.24], [3.77, 0.59, 12.22], [6.19, 0.89, 12.2]], "top_of_the_easiest_route_A": [[0.22, 2.67, 22.4], [1.38, 5.42, 22.4], [-1.58, 5.06, 22.4], [0.01, 4.39, 22.44], [6.22, 1.98, 22.35], [2.78, 4.4, 22.35], [2.4, 0.21, 22.35], [3.6, 3.95, 23.8], [2.38, 1.15, 23.8], [5.42, 1.49, 23.8], [3.8, 2.2, 23.8], [-2.41, 4.61, 23.84], [1.02, 2.18, 23.84], [1.41, 6.37, 23.84], [2.53, 3.04, 25.83], [1.3, 5.21, 25.47], [3.7, 0.68, 25.83], [5.16, 2.87, 25.83], [3.75, 5.14, 25.85], [6.37, 0.77, 25.85], [0.07, 2.86, 25.47], [-1.35, 5.09, 25.47], [1.28, 0.68, 25.85], [0.29, 2.66, 13.61], [1.4, 5.5, 13.59], [-1.61, 5.0, 13.6], [0.03, 4.39, 13.48], [6.26, 2.06, 13.63], [2.73, 4.39, 13.65], [2.42, 0.16, 13.61], [3.59, 3.91, 15.07], [2.43, 1.14, 15.05], [5.41, 1.54, 15.05], [3.8, 2.19, 14.97], [-2.4, 4.59, 15.1], [1.04, 2.18, 15.11], [1.42, 6.38, 15.1], [0.21, 2.67, 16.55], [1.41, 5.42, 16.54], [-1.57, 5.07, 16.55], [0.02, 4.39, 16.51], [6.21, 1.97, 16.54], [2.8, 4.4, 16.54], [2.41, 0.22, 16.53], [3.61, 3.91, 18.0], [2.42, 1.16, 17.99], [5.39, 1.51, 17.99], [3.8, 2.2, 17.98], [-2.4, 4.62, 18.0], [1.01, 2.18, 18.01], [1.42, 6.36, 18.0], [0.21, 2.67, 19.46], [1.4, 5.42, 19.46], [-1.57, 5.07, 19.46], [0.01, 4.39, 19.46], [6.21, 1.96, 19.45], [2.8, 4.4, 19.45], [2.4, 0.22, 19.45], [3.61, 3.92, 20.91], [2.41, 1.17, 20.91], [5.39, 1.51, 20.9], [3.8, 2.2, 20.93], [-2.4, 4.62, 20.92], [1.01, 2.18, 20.92], [1.41, 6.36, 20.92], [3.78, 2.2, 1.99], [2.48, 4.42, 1.97], [1.25, 6.57, 1.96], [-1.23, 2.22, 1.98], [-2.52, 4.38, 1.96], [-0.01, 0.01, 2.02], [1.25, 2.21, 1.95], [-0.01, 4.39, 1.67], [-1.27, 6.53, 1.98], [5.03, 1.48, 4.03], [3.76, 3.67, 4.03], [2.5, 5.86, 4.04], [-0.02, 1.48, 4.04], [-1.27, 3.68, 4.01], [-2.54, 5.84, 4.04], [2.49, 1.47, 4.03], [1.22, 3.67, 3.99], [-0.02, 5.83, 4.01], [-0.04, 2.94, 6.1], [-1.29, 5.12, 6.12], [1.22, 0.73, 6.1], [2.48, 2.94, 6.08], [1.23, 5.12, 6.11], [3.74, 0.74, 6.09], [5.02, 2.95, 6.09], [3.76, 5.13, 6.1], [6.27, 0.76, 6.09], [1.21, 2.17, 8.15], [-0.02, 4.38, 8.18], [2.47, -0.02, 8.22], [3.73, 2.22, 8.13], [2.51, 4.41, 8.17], [4.96, 0.03, 8.18], [6.23, 2.24, 8.18], [-2.54, 4.42, 8.21], [-0.12, 0.05, 8.14], [2.52, 1.43, 10.21], [4.95, 1.48, 10.2], [3.82, 3.67, 10.22], [2.25, 5.83, 10.3], [-0.17, 1.6, 10.25], [-0.81, 4.9, 10.4], [-2.85, 6.01, 10.19], [2.57, 2.94, 12.27], [6.23, 0.63, 12.24], [5.28, 3.05, 12.14], [3.95, 5.13, 12.25], [1.17, 0.92, 12.22], [3.79, 0.55, 12.17], [1.27, 3.58, 10.22]]}, "notes_on_the_results": {"doubts": ["For Al as an interstitial, or on a site beside an interstitial Cu atom, at the interface: in this narrow cell it can travel through its periodic image, by a closed row of displaced atoms or by leaving a part of itself behind, which is no lone defect's route. Such forms, and the hops whose proposed paths do so, were set aside. ", "For Al as an interstitial, or on a site beside an interstitial Cu atom, at the interface: at its highest point in either direction the two sides have sheared by 0.4 Å, which one defect couldn't do to a wide interface, so that barrier may depend on the cell's width."]}, "run_times": ["search for forms and paths on the learned potential PET-MAD, 27 runs (107 to 117 atoms): 2 to 5,005 s each on 8 vCPUs (AMD EPYC, Intel Xeon).", "search for forms and paths on the learned potential PET-MAD, 3 runs (115 to 117 atoms): 708 to 2,440 s each on 16 vCPUs (AMD EPYC, Intel Xeon).", "r²SCAN relaxations of forms, paths and saddles in the DFT code, 76 runs (107 to 117 atoms): 77 to 4,999 s each on 8 vCPUs (AMD EPYC, AMD EPYC 9755, Intel Xeon).", "r²SCAN single point, with a search for lower electronic states, in the DFT code, 19 runs (107 to 117 atoms): 29 to 47 s each on one H100.", "PBEsol stresses of the perfect crystal, for its lattice, in the DFT code (1 atoms): 4 s on 16 vCPUs (AMD EPYC).", "PBEsol single point, with a search for lower electronic states, in the DFT code, 13 runs (107 to 117 atoms): 20 to 33 s each on one H100.", "RPBE stresses of the perfect crystal, for its lattice, in the DFT code (1 atoms): 5 s on 16 vCPUs (AMD EPYC).", "RPBE single point, with a search for lower electronic states, in the DFT code, 13 runs (107 to 117 atoms): 19 to 34 s each on one H100.", "r²SCAN single point, with a search for lower electronic states, in the DFT code (116 atoms): 39 s on one H200.", "PBEsol single point, with a search for lower electronic states, in the DFT code (116 atoms): 24 s on one H200.", "RPBE single point, with a search for lower electronic states, in the DFT code (116 atoms): 19 s on one H200."]}